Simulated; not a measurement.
{"series": "Wet etching by F⁻, with 1 further water molecule: Si–H, with H or SiH₃ on the centre", "what_changes": "the number of SiH₃ groups on the centre", "about": "These values are gathered from the members' own records, and the series may have further members that aren't given here. A pair of members is compared in the methods that have both. The methods disagree on it if two put it in opposite orders, each by more than any stated margin, and it's otherwise too close to tell if one is within that margin. Signs are counted likewise. A percentage is null where the mean size is within the margin. Agreement between methods doesn't show that they're right.", "quantities": [{"quantity": "the free-energy barrier at 25 °C, in kJ/mol, as the largest rise from the separate reactants, their complex or an intermediate", "methods_and_checks": ["Each cluster is a free molecule, whose name gives the bond that breaks after a dash, or as atoms 1 and 2 of its SMILES, and one step's rate isn't a film's etch rate. The functionals' values are def2-TZVPD single points by PySCF 2.15.1, in SMD water unless another continuum is named, on B3LYP-D4's structures, which a learned potential proposed, and with B3LYP-D4's vibrations. Any CCSD(T) is Psi4 1.11's DLPNO, with MP2's correction to the basis limit and ωB97M-V's solvation. The separate reactants are the cluster alone, and the etchant with its waters, each at 1 mol/L but for water, which is pure. Every method's barrier is along the path whose top is the lowest found by ωB97M-V, though it may start from a minimum beside that path, and every method's highest free energy is on that same path, which needn't be the lowest by the other methods. These calculations missed their check against measurements. ωB97M-V's barriers are 13 kJ/mol (17%) off on average for molecules in water, and order 49 of 53 clearly different pairs rightly, but its differences are about as far off as the measured ones are large. Against films' etch rates it's 27 kJ/mol (30%) off for Si, Ge and their compounds, and 44 (54%) too low for metals' oxides. It orders only 24 of 35 clear pairs of films rightly, and wrongly makes nitride faster than silica in dilute HF, and Ge slower than Si in H₂O₂.", "The continuum alone hydrates a small ion too weakly, so with few waters the separate reactants lie too high, by tens of kJ/mol where there are none, and the levels above them are too low. The barrier can still be much higher, with so little water to carry a proton or hydrate the group that leaves."], "members": [{"member": "SiH(SiH₃)₂–H", "note": "Associative.", "ωB97M-V": 72.1, "PBE0-D3(BJ)": 78.4, "r²SCAN-D4": 66.1, "LC-ωPBE-D3(BJ)": 83.2, "CCSD(T)": 78.0, "ωB97M-V in C-PCM": 88.8}, {"member": "Si(SiH₃)₃–H", "note": "Associative.", "ωB97M-V": 71.7, "PBE0-D3(BJ)": 80.1, "r²SCAN-D4": 67.2, "LC-ωPBE-D3(BJ)": 83.6, "CCSD(T)": 78.8, "ωB97M-V in C-PCM": 91.3}], "agreement": {"margin": 4.0, "all methods": {"on_each_member's_sign": {"agree": 2, "disagree": 0}, "on_each_pair's_order": {"agree": 0, "disagree": 0, "too_close_to_tell": 1}}, "PBE0-D3(BJ) against ωB97M-V": {"on_each_member's_sign": {"agree": 2, "disagree": 0}, "on_each_pair's_order": {"agree": 0, "disagree": 0, "too_close_to_tell": 1}, "mean_difference": 7.35, "mean_absolute_difference_as_percent_of_the_mean_size": 10.2, "mean_absolute_difference_in_changes_between_members_as_percent_of_their_mean_size": null}, "r²SCAN-D4 against ωB97M-V": {"on_each_member's_sign": {"agree": 2, "disagree": 0}, "on_each_pair's_order": {"agree": 0, "disagree": 0, "too_close_to_tell": 1}, "mean_difference": -5.25, "mean_absolute_difference_as_percent_of_the_mean_size": 7.3, "mean_absolute_difference_in_changes_between_members_as_percent_of_their_mean_size": null}, "LC-ωPBE-D3(BJ) against ωB97M-V": {"on_each_member's_sign": {"agree": 2, "disagree": 0}, "on_each_pair's_order": {"agree": 0, "disagree": 0, "too_close_to_tell": 1}, "mean_difference": 11.5, "mean_absolute_difference_as_percent_of_the_mean_size": 16.0, "mean_absolute_difference_in_changes_between_members_as_percent_of_their_mean_size": null}, "CCSD(T) against ωB97M-V": {"on_each_member's_sign": {"agree": 2, "disagree": 0}, "on_each_pair's_order": {"agree": 0, "disagree": 0, "too_close_to_tell": 1}, "mean_difference": 6.5, "mean_absolute_difference_as_percent_of_the_mean_size": 9.0, "mean_absolute_difference_in_changes_between_members_as_percent_of_their_mean_size": null}, "ωB97M-V in C-PCM against ωB97M-V": {"on_each_member's_sign": {"agree": 2, "disagree": 0}, "on_each_pair's_order": {"agree": 0, "disagree": 0, "too_close_to_tell": 1}, "mean_difference": 18.1, "mean_absolute_difference_as_percent_of_the_mean_size": 25.2, "mean_absolute_difference_in_changes_between_members_as_percent_of_their_mean_size": null}}}, {"quantity": "the path's highest free energy above the separate reactants at 25 °C, in kJ/mol", "methods_and_checks": ["Each cluster is a free molecule, whose name gives the bond that breaks after a dash, or as atoms 1 and 2 of its SMILES, and one step's rate isn't a film's etch rate. The functionals' values are def2-TZVPD single points by PySCF 2.15.1, in SMD water unless another continuum is named, on B3LYP-D4's structures, which a learned potential proposed, and with B3LYP-D4's vibrations. Any CCSD(T) is Psi4 1.11's DLPNO, with MP2's correction to the basis limit and ωB97M-V's solvation. The separate reactants are the cluster alone, and the etchant with its waters, each at 1 mol/L but for water, which is pure. Every method's barrier is along the path whose top is the lowest found by ωB97M-V, though it may start from a minimum beside that path, and every method's highest free energy is on that same path, which needn't be the lowest by the other methods. These calculations missed their check against measurements. ωB97M-V's barriers are 13 kJ/mol (17%) off on average for molecules in water, and order 49 of 53 clearly different pairs rightly, but its differences are about as far off as the measured ones are large. Against films' etch rates it's 27 kJ/mol (30%) off for Si, Ge and their compounds, and 44 (54%) too low for metals' oxides. It orders only 24 of 35 clear pairs of films rightly, and wrongly makes nitride faster than silica in dilute HF, and Ge slower than Si in H₂O₂.", "The continuum alone hydrates a small ion too weakly, so with few waters the separate reactants lie too high, by tens of kJ/mol where there are none, and the levels above them are too low. The barrier can still be much higher, with so little water to carry a proton or hydrate the group that leaves."], "members": [{"member": "SiH(SiH₃)₂–H", "ωB97M-V": 72.1, "PBE0-D3(BJ)": 78.4, "r²SCAN-D4": 66.1, "LC-ωPBE-D3(BJ)": 83.2, "CCSD(T)": 78.0, "ωB97M-V in C-PCM": 88.8}, {"member": "Si(SiH₃)₃–H", "ωB97M-V": 71.7, "PBE0-D3(BJ)": 80.1, "r²SCAN-D4": 67.2, "LC-ωPBE-D3(BJ)": 83.6, "CCSD(T)": 78.8, "ωB97M-V in C-PCM": 91.3}], "agreement": {"margin": 4.0, "all methods": {"on_each_member's_sign": {"agree": 2, "disagree": 0}, "on_each_pair's_order": {"agree": 0, "disagree": 0, "too_close_to_tell": 1}}, "PBE0-D3(BJ) against ωB97M-V": {"on_each_member's_sign": {"agree": 2, "disagree": 0}, "on_each_pair's_order": {"agree": 0, "disagree": 0, "too_close_to_tell": 1}, "mean_difference": 7.35, "mean_absolute_difference_as_percent_of_the_mean_size": 10.2, "mean_absolute_difference_in_changes_between_members_as_percent_of_their_mean_size": null}, "r²SCAN-D4 against ωB97M-V": {"on_each_member's_sign": {"agree": 2, "disagree": 0}, "on_each_pair's_order": {"agree": 0, "disagree": 0, "too_close_to_tell": 1}, "mean_difference": -5.25, "mean_absolute_difference_as_percent_of_the_mean_size": 7.3, "mean_absolute_difference_in_changes_between_members_as_percent_of_their_mean_size": null}, "LC-ωPBE-D3(BJ) against ωB97M-V": {"on_each_member's_sign": {"agree": 2, "disagree": 0}, "on_each_pair's_order": {"agree": 0, "disagree": 0, "too_close_to_tell": 1}, "mean_difference": 11.5, "mean_absolute_difference_as_percent_of_the_mean_size": 16.0, "mean_absolute_difference_in_changes_between_members_as_percent_of_their_mean_size": null}, "CCSD(T) against ωB97M-V": {"on_each_member's_sign": {"agree": 2, "disagree": 0}, "on_each_pair's_order": {"agree": 0, "disagree": 0, "too_close_to_tell": 1}, "mean_difference": 6.5, "mean_absolute_difference_as_percent_of_the_mean_size": 9.0, "mean_absolute_difference_in_changes_between_members_as_percent_of_their_mean_size": null}, "ωB97M-V in C-PCM against ωB97M-V": {"on_each_member's_sign": {"agree": 2, "disagree": 0}, "on_each_pair's_order": {"agree": 0, "disagree": 0, "too_close_to_tell": 1}, "mean_difference": 18.1, "mean_absolute_difference_as_percent_of_the_mean_size": 25.2, "mean_absolute_difference_in_changes_between_members_as_percent_of_their_mean_size": null}}}]}